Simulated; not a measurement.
{"property": "cleavage", "host": "LiF", "host_structure": "rock-salt", "plane": "(1 1 1)", "series": ["The cleavage of rock-salt LiF", "The cleavage of rock-salt crystals on (1 1 1)"], "definition": "The work of separation is the energy to part the crystal at a cut, per unit area, and so is the sum of the two new faces' energies. The rigid one moves the two sides apart with no atom relaxed, and the traction is its slope with the opening. The cut is the one with the lowest relaxed work that was found in the plane's own cell, and the lowest work also counts any wider cell that was searched. Griffith's toughness is the stress intensity at which a sharp mode-I crack on this plane releases the lowest work, by anisotropic elasticity in plane strain. It is given as a range over the directions of the crack's front. It leaves out lattice trapping and plastic flow, so a ductile metal's real toughness is far higher. The z axis is the plane's normal, so a slab's upper face is (1 1 1).", "method": "r²SCAN in VASP 6.6.1 (a patched build), on 14 atoms that are 16.1 Å thick, in a cell of 2.82 × 2.82 Å at 60°, with about 12.5 Å of vacuum once they're apart. The learned potential PET-MAD ranked 1 cut of the plane's own cell, and searched the lowest for other forms, in 58 relaxations from shakes and bursts of heat. It searched 1 doubled cell and the 2×2 one likewise, for reconstructions and stepped cuts, in 2738 more. r²SCAN then relaxed the starts that are listed, and every value and structure here is DFT's. No atom was added or removed, and a reconstruction of a longer period would be missed. Proposed forms in which a layer peels off were left out, since in a metastable crystal they begin another phase. So were clean faces on which the search's heat or hard shakes had put an atom on another element's site, or sunk one metal below another, which takes diffusion. The slab's middle, with 4 of its atoms, was held as in the crystal. The rest was relaxed on 25 k-points, and the energy is on 64 k-points, with Gaussian smearing of 0.07 eV and, where its faces differ, a dipole correction. A relaxation had that only if the slab has a gap and its two vacuum levels differ by over 1 eV. The closed cell has the same points in the plane, and its cut was opened by lengthening its third vector. All values are from plane waves to 600 eV and the PAW datasets Li_sv_GW and F_GW_new. Stresses were corrected for the basis's Pulay stress. Moments, parallel on each face, were tried on the atoms that lose bonds, in the rigid cut and in any low slab with a gap under 0.6 eV. A magnetic state is given if it's over 4 meV lower, so where moments are just setting in, a traction can be too high by a few per cent of the peak. PBEsol and r²SCAN+rVV10 repeated the key energies, and the traction at r²SCAN's peak, as single points on its structures, strained to their own lattices, but for r²SCAN+rVV10, which is on r²SCAN's. HSE06 repeated the relaxed work on the unstrained structures and 27 k-points, with r²SCAN's change to the finer mesh added. The other functionals had the starting moments of r²SCAN's magnetic states, and tried no others. Bader's charges are from critic2. Neighbours are listed out to 2.43 Å, or to 1.22 times the nearest one's distance if that is more, and gaps are those on the k-mesh. There is no spin–orbit coupling, zero-point motion or temperature.", "known_errors": "On the cases calculated so far, the main method missed its check against published measurements, most of them taken from abstracts or at second hand: Griffith's toughness was off by 31% (0.18 MPa√m) at the median of 37 measured planes of brittle crystals, and too low in 25, and the order was right in 92% of the pairs whose measurements differ by over 30%. The plane of lowest toughness was one that is seen to cleave most readily in 36 of 47 crystals. In a sample of planes, a finer k-mesh or a thicker slab moved the work by under 1%, but by 3% where a face reconstructs deeply. Single points in a second code, our DFT code, on the same structures gave most works within 2%, and all within about 4%. With dispersion a slab still attracts its images: twice the vacuum raised such functionals' works by up to 0.013 J/m², which is 3% of a layered crystal's. A harder search of the wider cells was then added wherever a wider form competes, except in metallic elements, but such a plane may have a still lower one. The traction is that of the cut of the lowest rigid work, and on the learned potential another cut's peak is over 10% lower in 4% of planes.", "doubts": ["Some of these results are doubtful; see the notes after them."], "rigid_work_of_separation_J_per_m2": {"r2SCAN": 10.05, "PBEsol": 9.4, "r2SCAN+rVV10": 10.24}, "relaxed_work_of_separation_J_per_m2": {"r2SCAN": 9.49, "PBEsol": 8.67, "r2SCAN+rVV10": 9.68, "HSE06": 9.85}, "relaxed_work_of_separation_in_a_wider_cell_J_per_m2": {"r2SCAN": 1.954, "PBEsol": 1.653, "r2SCAN+rVV10": 2.22, "HSE06": 1.554}, "agreement_on_the_lowest_work": "The methods span 0.666 J/m², or 36% of their mean size.", "peak_traction_GPa": {"r2SCAN": 47.5, "PBEsol": 43.9, "r2SCAN+rVV10": 47.9}, "agreement_on_the_traction": "The methods span 4 GPa, or 9% of their mean size.", "opening_at_the_peak_r2SCAN_ang": 1.05, "Griffith_toughness_r2SCAN_MPa_sqrt_m": [0.55, 0.55], "stiffness_along_the_normal_r2SCAN_GPa": 176, "cut": {"bonds_broken_in_the_cell": "3 Li–F of 1.99 Å", "outermost_atoms": "1 Li on the upper face and 1 F on the lower", "gap_between_its_atomic_planes_ang": 1.15, "bonds_broken_per_nm2": 43.5, "rigid_work_per_broken_bond_r2SCAN_eV": 1.44}, "perfect_crystal_r2SCAN": {"space_group": "Fm-3m (225)", "conventional_cell_to_which_the_indices_refer": {"a_ang": 3.989}, "gap_eV": 10.31, "atoms": [{"element": "F", "neighbours_ang": "6 Li at 1.995", "bader_charge_e": -0.91}, {"element": "Li", "neighbours_ang": "6 F at 1.995", "bader_charge_e": 0.91}]}, "rigid_opening_r2SCAN": {"columns": ["opening_ang", "energy_J_per_m2", "traction_GPa", "gap_eV", "largest_moment_muB"], "rows": ["0 | 0.0 | 0.04 | 10.32 | –", "0.15 | 0.116 | 15.4 | 9.71 | –", "0.3 | 0.428 | 25.8 | 8.82 | –", "0.45 | 0.89 | 35.6 | 7.82 | –", "0.6 | 1.457 | 40.4 | 6.78 | –", "0.8 | 2.321 | 44.6 | 5.38 | –", "1.05 | 3.48 | 47.5 | 3.7 | –", "1.1 | 3.719 | 47.2 | 3.38 | –", "1.4 | 5.115 | 45.1 | 1.64 | –", "1.9 | 7.152 | 34.1 | 0.0 | –", "2.6 | 8.492 | 10.1 | 0.0 | 0.26", "3.6 | 9.156 | 4.02 | 0.0 | 0.34", "apart | 10.053 | – | 0.0 | 0.44"]}, "starts_on_the_coarser_mesh_r2SCAN": [{"start": "the rigid cut", "work_J_per_m2": 9.77}, {"start": "a trial of moments", "work_J_per_m2": 9.49, "ended": "as the one given"}, {"start": "a shake of the best", "ended": "unconverged"}, {"start": "the potential's lowest", "cells": 4, "cut": "another, which is stepped", "work_J_per_m2": 1.95, "ended": "as the one given"}, {"start": "the potential's lowest", "cells": 2, "cut": "another, which is stepped", "work_J_per_m2": 2.47}, {"start": "the potential's lowest", "cells": 4, "work_J_per_m2": 9.24}, {"start": "a shake of the best", "cells": 4, "cut": "another, which is stepped", "work_J_per_m2": 1.96}], "relaxed_slab_r2SCAN": {"slab_gap_eV": 0.0, "work_function_eV": {"upper_face": 4.37, "lower_face": 11.1}, "moment_muB_per_cell": 0.58, "outermost_atoms_of_the_upper_face": [{"element": "Li", "depth_ang": 0.0, "moved_outwards_ang": -0.09, "moved_sideways_ang": 0.0, "neighbours_ang": "3 F at 1.913", "bader_charge_e": 0.76, "moment_muB": 0.01}, {"element": "F", "depth_ang": 1.0, "moved_outwards_ang": 0.06, "moved_sideways_ang": 0.0, "neighbours_ang": "3 Li at 1.913, 3 Li at 2.111", "bader_charge_e": -1.13, "moment_muB": 0.01}, {"element": "Li", "depth_ang": 2.35, "moved_outwards_ang": -0.13, "moved_sideways_ang": 0.0, "neighbours_ang": "3 F at 1.905, 3 F at 2.111", "bader_charge_e": 0.91, "moment_muB": 0.0}], "outermost_atoms_of_the_lower_face": [{"element": "F", "depth_ang": 0.0, "moved_outwards_ang": -0.13, "moved_sideways_ang": 0.0, "neighbours_ang": "3 Li at 1.884", "bader_charge_e": -0.54, "moment_muB": 0.38}, {"element": "Li", "depth_ang": 0.95, "moved_outwards_ang": 0.07, "moved_sideways_ang": 0.0, "neighbours_ang": "3 F at 1.884, 3 F at 2.116", "bader_charge_e": 0.91, "moment_muB": 0.0}, {"element": "F", "depth_ang": 2.3, "moved_outwards_ang": -0.12, "moved_sideways_ang": 0.0, "neighbours_ang": "3 Li at 1.908, 3 Li at 2.116", "bader_charge_e": -0.9, "moment_muB": 0.0}], "structure": {"cell_ang": [[2.821, 0.0, 0.0], [1.41, 2.443, 0.0], [0.0, 0.0, 27.5]], "atoms_ang": ["F -1.410 -0.814 6.379", "Li 1.410 0.814 7.327", "F 0.000 0.000 8.677", "Li 2.821 1.629 9.670", "F 1.410 0.814 10.997", "Li 4.231 2.443 12.008", "F 2.821 1.629 13.160", "Li 5.642 3.257 14.312", "F 4.231 2.443 15.463", "Li 7.052 4.072 16.465", "F 5.642 3.257 17.797", "Li 8.463 4.886 18.786", "F 7.052 4.072 20.130", "Li 9.873 5.700 21.133"]}}, "slab_in_the_wider_cell_r2SCAN": {"cell": "5.64 × 5.64 Å at 60°", "sort": "a stepped cut, which shares the atoms otherwise between the sides", "slab_gap_eV": 6.74, "ionisation_energy_of_the_highest_filled_level_which_may_be_a_surface_state_eV": {"upper_face": 6.86, "lower_face": 8.72}, "outermost_atoms_of_the_upper_face": [{"element": "Li", "depth_ang": 0.0, "neighbours_ang": "2 F at 1.772, 1 F at 1.784", "bader_charge_e": 0.91}, {"element": "F", "depth_ang": 0.87, "neighbours_ang": "1 Li at 1.784, 1 Li at 1.866, 2 Li at 1.927", "bader_charge_e": -0.91}, {"element": "F", "depth_ang": 0.88, "neighbours_ang": "1 Li at 1.772, 1 Li at 1.856, 2 Li at 1.930", "bader_charge_e": -0.91}, {"element": "Li", "depth_ang": 1.6, "neighbours_ang": "2 F at 1.856, 1 F at 1.866, 2 F at 2.216, 1 F at 2.238", "bader_charge_e": 0.91}, {"element": "Li", "depth_ang": 2.04, "neighbours_ang": "1 F at 1.908, 2 F at 1.929, 2 F at 1.962", "bader_charge_e": 0.91}], "outermost_atoms_of_the_lower_face": [{"element": "F", "depth_ang": 0.0, "neighbours_ang": "3 Li at 1.819", "bader_charge_e": -0.91}, {"element": "Li", "depth_ang": 1.09, "neighbours_ang": "1 F at 1.818, 3 F at 1.893", "bader_charge_e": 0.91}, {"element": "Li", "depth_ang": 1.1, "neighbours_ang": "1 F at 1.820, 2 F at 1.885, 1 F at 1.897", "bader_charge_e": 0.91}, {"element": "F", "depth_ang": 1.68, "neighbours_ang": "3 Li at 1.898, 1 Li at 2.308, 2 Li at 2.321", "bader_charge_e": -0.91}, {"element": "F", "depth_ang": 2.2, "neighbours_ang": "2 Li at 1.887, 2 Li at 1.917, 1 Li at 1.967", "bader_charge_e": -0.91}], "structure": {"cell_ang": [[5.642, 0.0, 0.0], [2.821, 4.886, 0.0], [0.0, 0.0, 29.8]], "atoms_ang": ["F -1.401 -0.809 6.437", "F 1.427 2.487 8.638", "F 2.868 -0.008 8.638", "F 4.243 2.450 8.120", "Li 2.769 1.599 9.679", "Li 2.684 3.355 7.526", "Li 4.247 0.647 7.526", "Li 5.807 3.353 7.538", "F -0.011 -0.006 8.636", "F 2.857 3.256 10.851", "F 4.249 0.846 10.851", "F 5.638 3.255 10.852", "Li 4.246 2.452 11.987", "Li 4.252 4.162 9.687", "Li 5.730 1.601 9.687", "Li 7.077 4.086 9.784", "F 1.427 0.824 10.888", "F 4.231 4.072 13.160", "F 5.642 1.629 13.160", "F 7.052 4.072 13.160", "Li 5.642 3.257 14.312", "Li 5.659 4.899 12.020", "Li 7.072 2.452 12.020", "Li 8.488 4.900 12.022", "F 2.821 1.629 13.160", "F 5.642 4.886 15.463", "F 7.052 2.443 15.463", "F 8.463 4.886 15.463", "Li 7.052 4.072 16.615", "Li 7.052 5.700 14.312", "Li 8.463 3.257 14.312", "Li 9.873 5.700 14.312", "F 4.231 2.443 15.463", "F 7.048 5.693 17.761", "F 8.454 3.258 17.761", "F 9.860 5.693 17.761", "Li 8.448 4.877 18.919", "Li 8.463 6.515 16.615", "Li 9.873 4.072 16.615", "Li 11.284 6.515 16.615", "F 5.633 3.252 17.781", "F 8.436 6.462 20.098", "F 9.814 4.075 20.098", "F 11.260 6.501 19.972", "Li 9.934 5.735 21.122", "Li 9.839 7.339 18.915", "Li 11.275 4.851 18.915", "Li 12.707 7.336 18.923", "F 7.067 4.080 20.096", "F 9.905 7.268 22.293", "F 11.247 4.944 22.293", "F 12.583 7.265 22.302", "Li 11.232 6.485 23.168", "Li 11.252 8.018 21.129", "Li 12.570 5.736 21.129", "Li 14.068 8.122 21.565"]}}, "notes_on_the_results": {"doubts": ["From either of two starts, a single point for PBEsol's value kept under half the moments of the state that it repeats, so it may be another magnetic state's.", "One of the structures that were tried didn't converge, or ran out of time, so a lower one may have been missed.", "The narrow slab's relaxation reaches its held middle, whose bonds changed by up to 4.1% and whose forces reach 1.4 eV/Å. So a thicker slab may give a lower work.", "The narrow slab relaxed without the dipole correction, though its faces' levels differ by 6.7 eV. With it its ions would move a little, and those levels with them.", "The cut's two faces differ, and charge or a field can pass between them through so thin a slab. The work may then depend on its thickness. The rigid cut has no gap, as is usual for a polar cut, whose work may be much lower with a stepped cut in a larger cell than was searched."]}, "run_times": ["r²SCAN relaxation of the crystal, in VASP (2 atoms): 60 s on 16 vCPUs (AMD EPYC).", "a search of cuts and their faces on the learned potential PET-MAD (14 atoms): 135 s on 16 vCPUs (Intel Xeon).", "r²SCAN relaxation of a slab, in VASP, 4 runs (14 to 28 atoms): 605 to 2,636 s each on 16 vCPUs (AMD EPYC, Intel Xeon).", "a relaxation, in VASP, with no result: 3,112 s on 16 vCPUs (AMD EPYC).", "r²SCAN single point of the closed cell, in VASP, 2 runs (14 atoms): 29 to 33 s each on 16 vCPUs (AMD EPYC).", "r²SCAN single point of a slab, in VASP, 4 runs (14 atoms): 225 to 1,145 s each on 16 vCPUs (AMD EPYC).", "r²SCAN single point of a partly opened cut, in VASP, 11 runs (14 atoms): 43 to 146 s each on 16 vCPUs (AMD EPYC, Intel Xeon).", "PBEsol relaxation of the crystal, in VASP (2 atoms): 10 s on 16 vCPUs (AMD EPYC).", "PBEsol single point of the closed cell, in VASP (14 atoms): 12 s on 16 vCPUs (AMD EPYC).", "PBEsol single point of a slab, in VASP, 4 runs (14 atoms): 141 to 576 s each on 16 vCPUs (AMD EPYC).", "PBEsol single point of a partly opened cut, in VASP (14 atoms): 13 s on 16 vCPUs (Intel Xeon).", "r²SCAN+rVV10 single point of the closed cell, in VASP (14 atoms): 36 s on 16 vCPUs (AMD EPYC).", "r²SCAN+rVV10 single point of a slab, in VASP, 3 runs (14 atoms): 457 to 1,118 s each on 16 vCPUs (AMD EPYC).", "r²SCAN+rVV10 single point of a partly opened cut, in VASP (14 atoms): 46 s on 16 vCPUs (AMD EPYC).", "HSE06 single point of the closed cell, in VASP (14 atoms): 314 s on 32 vCPUs (AMD EPYC).", "HSE06 single point of a slab, in VASP, 3 runs (14 to 56 atoms): 2,163 to 19,828 s each on 32 vCPUs (AMD EPYC).", "a search of faces in a wider cell on the learned potential PET-MAD, 4 runs (28 to 56 atoms): 639 to 6,800 s each on 16 vCPUs (AMD EPYC).", "r²SCAN relaxation of a slab, in VASP, 4 runs (56 atoms): 1,854 to 10,510 s each on 32 vCPUs (AMD EPYC, Intel Xeon).", "r²SCAN trial of moments, in VASP, 2 runs (56 atoms): 833 to 1,119 s each on 32 vCPUs (AMD EPYC).", "r²SCAN relaxation of a slab, from a shake, in VASP (56 atoms): 2,858 s on 32 vCPUs (AMD EPYC).", "r²SCAN single point of a slab, in VASP, 5 runs (56 atoms): 263 to 4,059 s each on 32 vCPUs (AMD EPYC).", "PBEsol single point of a slab, in VASP, 3 runs (56 atoms): 261 to 1,334 s each on 32 vCPUs (AMD EPYC, Intel Xeon).", "r²SCAN+rVV10 single point of a slab, in VASP, 3 runs (56 atoms): 325 to 1,386 s each on 32 vCPUs (AMD EPYC).", "a single point, in VASP, with no result as it passed its time limit: 36,004 s on 32 vCPUs (AMD EPYC).", "r²SCAN phonons and stiffness of the unstrained crystal, in VASP (32 atoms): 266 s on 32 vCPUs (Intel Xeon)."]}